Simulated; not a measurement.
{"material": "Cmcm Nb₂B₃(010) on Cmce KO(010)", "family": "metals on semiconductors and insulators", "design": {"substrate": "KO", "film": "Nb2B3", "fit": 1}, "method": "One abrupt interface between two stoichiometric slabs in vacuum, at 0 K, with the film strained to the substrate. Indices are on the axes of each space group's standard setting. Each crystal was relaxed beforehand in r²SCAN+rVV10 in VASP. The learned potential PET-MAD ranked its faces and endings, and with D3 chose the arrangement, and but for magnetic metals and some other magnets set the film's thinning and inner displacements and each slab's far face, which DFT holds as they are. r²SCAN+rVV10 in our DFT code (PAW, 480 eV, dipole correction) relaxed up to 6 Å on each side of the interface, and the same atoms of each slab alone, for up to three pairs of endings. The values are those of the pair with the highest work of separation less the cost of its two cuts, which is the potential's less what the bare slabs gain in DFT. Band edges are those of the unstrained bulk crystals in HSE06, plus any spin–orbit shift from r²SCAN in VASP, lined up by the atoms' potentials in each slab's middle, and followed to the interface along any field there.", "check_against_measurements": {"summary": "The barriers were compared with published measurements on 249 pairs, whatever face was measured and with a pair's two barriers related by its measured gap, and were 0.45 eV off for electrons and 0.53 for holes (root mean square), with the largest misses on wide gaps. Their differences between two substrates under one metal beat predicting none, though for electrons only narrowly without the gaps of over 5 eV, but those between two metals on one substrate didn't: they were 0.44 eV off against 0.38, though 70% of those measured at 0.2 eV or more had the right sign. The works were compared with those of 62 pairs, mostly from liquid drops on ceramics or glass and then raised by 28% (the median by which the solid metals' calculated surface energies exceed their liquids' measured surface tensions), and were 0.76 J/m² too high on average, most of all on nitrides, SiC and diamond, and their differences were worse than predicting none (1.04 against 0.54 J/m²). The dipole is unchecked. Where two metals' barriers were calculated to differ by 0.65 eV or more, the measured difference was typically a third of that, so a ranking of metals is the calculation's, and may not hold in real contacts. The 25 electron barriers that were calculated at 0.6 eV or less, with 1.5 eV or more for holes, were 0.5 eV too low on average. About a fifth of the library was added after this comparison: most of its magnets, ordered alloys and semimetals, every crystal of over 24 atoms, and those with Pr, Nd or a noble gas. Eleven electron barriers with those metals, seven of them Cr's, were then 0.77 eV off, or 0.43 without Cr on BN, which was 2.2 eV too low. Three more were stopped unfinished.", "properties": {"electron barrier": {"bar": "missed, with an error in a change of substrate of 0.63 eV, against a bar of 0.40 and 1.31 for predicting no change", "least_change_taken_as_resolved": "0.65 eV"}, "hole barrier": {"bar": "missed, with an error in a change of substrate of 0.80 eV, against a bar of 0.40 and 1.71 for predicting no change", "least_change_taken_as_resolved": "0.8 eV"}}, "failed": {"a barrier's change between two metals on one substrate": "an error of 0.44 eV, against a bar of 0.40 and 0.38 for predicting no change", "work of separation": "an error in a change of 1.04 J/m², against a bar of 0.45 and 0.54 for predicting no change"}}, "known_limit": "Against measurements of liquid metals on crystals with a gap, this method's works of separation did worse than predicting no change. They are those of ideal, clean faces, and can be many times the measured ones, above all on diamond, SiC and nitrides.", "warnings": ["Nothing tests how far the two crystals would react in time, or whether this interface could be grown. Other faces, endings or oxygen contents can give very different values."], "caution": "Some of these results are doubtful; see the notes after them.", "substrate": {"formula": "KO", "space_group": "Cmce", "lattice_lengths_A": [6.664, 6.911, 6.423], "face": "(010)", "cells_in_the_ending": 1, "outer_planes_before_relaxing": "K₂, O₂ at 0.5 Å, O₂ at 1.7 Å, K₂ at 2.2 Å", "on_the_relaxed_bare_face": "each element's outermost atom lies at a depth of 0.0 Å for K and 0.3 Å for O", "hse06_gap_eV": 4.24, "r2scan_rvv10_gap_without_spin_orbit_coupling_eV": 2.93, "spin_orbit_coupling_included": false, "bare_ionisation_energy_eV": 3.51, "bare_electron_affinity_eV": -0.72}, "film": {"formula": "Nb2B3", "space_group": "Cmcm", "lattice_lengths_A": [3.302, 19.476, 3.123], "face": "(010)", "cells_in_the_ending": 1, "outer_planes_before_relaxing": "Nb, B at 0.7 Å, B at 1.7 Å, Nb at 2.6 Å", "on_the_relaxed_bare_face": "each element's outermost atom lies at a depth of 0.0 Å for Nb and 0.7 Å for B", "note": "The lattice lengths are the unstrained crystal's, and the bare levels the strained film's.", "bare_work_function_eV": 4.0}, "fit": "4 cells of Nb₂B₃(010) on 1 of KO(010), with [001] along [001], in 42.8 Å² and 128 atoms; the film is strained by +2.8% and +0.9% in the plane and −0.7% along its normal", "values": {"electron_barrier_eV": 3.35, "hole_barrier_eV": 0.89, "work_of_separation_J_per_m2": 2.91, "shortest_distance_across_A": 1.99, "interface_dipole_eV": 1.37}, "standard_errors": {}, "definitions": {"electron_barrier_eV": "The substrate's conduction edge less the Fermi level.", "hole_barrier_eV": "The Fermi level less the substrate's valence edge.", "work_of_separation_J_per_m2": "The energy to part the interface into two relaxed slabs, with the film still strained.", "shortest_distance_across_A": "The shortest distance between an atom of the substrate and one of the film.", "interface_dipole_eV": "How far joining raises the film's levels against the substrate's, from where a common vacuum level puts them."}, "search": ["the learned potential PET-MAD, with D3's dispersion, relaxed 32 placings, and has a work of separation of 2.90 J/m² for this one", "KO ends, before relaxing and in one cell of its face, in K₂, O₂ at 0.5 Å, O₂ at 1.7 Å, K₂ at 2.2 Å", "Nb₂B₃ ends, before relaxing and in one cell of its face, in Nb, B at 0.7 Å, B at 1.7 Å, Nb at 2.6 Å"], "other_endings": [], "bonding": "shortest distance across 1.99 Å (Nb–O, the film's atom first); contacts within 1.17 times their covalent radii and 0.7 Å of both atoms' shortest: Nb–O 9.3 per nm² at 1.99–2.04 Å", "structure": {"cell_A": [[6.424, 0.0, 0.0], [0.0, 6.664, 0.0], [0.0, 0.0, 53.76]], "symbols": "K K O O O O K K K K O O O O K K K K O O O O K K K K O O O O K K K K O O O O K K K K O O O O K K Nb B B Nb B B Nb B B Nb Nb B B Nb B B Nb B B Nb Nb B B Nb B B Nb B B Nb Nb B B Nb B B Nb B B Nb Nb B B Nb B B Nb B B Nb Nb B B Nb B B Nb B B Nb Nb B B Nb B B Nb B B Nb Nb B B Nb B B Nb B B Nb", "substrate_atoms": 48, "positions_from_the_learned_potential_A": [[4.82, 1.67, 7.12], [4.81, 5.01, 7.12], [0.31, 0.0, 7.48], [2.9, 3.34, 7.48], [5.89, 0.0, 8.74], [3.75, 3.33, 8.74], [1.61, 5.01, 9.08], [1.6, 1.67, 9.08], [4.82, 5.0, 10.49], [4.81, 1.67, 10.49], [0.44, 3.33, 10.9], [2.77, 6.66, 10.9], [5.98, 3.33, 12.12], [3.66, 0.0, 12.12], [1.61, 1.67, 12.61], [1.61, 5.0, 12.61], [4.82, 1.67, 13.87], [4.82, 5.0, 13.87], [0.44, 0.0, 14.35], [2.77, 3.33, 14.35], [5.98, 0.0, 15.58], [3.66, 3.33, 15.58], [1.61, 5.0, 16.07], [1.61, 1.67, 16.07], [4.82, 5.0, 17.32], [4.82, 1.67, 17.32], [0.44, 3.33, 17.81], [2.77, 0.0, 17.81], [5.98, 3.33, 19.04], [3.66, 0.0, 19.04], [1.61, 1.67, 19.52], [1.61, 5.0, 19.52], [4.82, 1.67, 20.78], [4.82, 5.0, 20.78], [0.44, 0.0, 21.26], [2.77, 3.33, 21.26], [5.96, 0.0, 22.45], [3.67, 3.33, 22.44], [1.62, 5.01, 23.02], [1.62, 1.65, 23.01], [4.78, 4.99, 24.31], [4.8, 1.67, 24.31], [0.39, 3.34, 24.61], [2.82, 0.0, 24.91], [5.82, 3.36, 27.87], [5.85, 0.03, 27.82], [1.44, 1.7, 26.23], [1.4, 5.0, 26.23], [5.78, 5.02, 46.64], [0.96, 3.35, 45.96], [5.78, 3.36, 45.02], [0.96, 5.02, 44.12], [5.77, 3.36, 43.24], [0.96, 3.36, 42.35], [5.78, 5.02, 41.48], [0.96, 3.36, 40.58], [5.78, 3.36, 39.61], [0.96, 5.02, 38.9], [5.78, 3.36, 37.06], [0.96, 5.02, 36.34], [5.78, 5.02, 35.38], [0.96, 3.36, 34.47], [5.77, 5.02, 33.61], [0.97, 5.02, 32.72], [5.77, 0.03, 31.86], [0.97, 5.03, 30.94], [5.78, 5.04, 30.14], [0.81, 0.03, 29.27], [5.78, 1.69, 46.64], [0.96, 0.02, 45.96], [5.78, 0.02, 45.02], [0.96, 1.69, 44.12], [5.77, 0.02, 43.24], [0.96, 0.02, 42.35], [5.78, 1.69, 41.48], [0.96, 0.03, 40.58], [5.78, 0.03, 39.61], [0.96, 1.69, 38.9], [5.78, 0.03, 37.06], [0.96, 1.69, 36.34], [5.78, 1.69, 35.38], [0.96, 0.03, 34.47], [5.77, 1.69, 33.61], [0.97, 1.69, 32.73], [5.77, 3.36, 31.85], [0.98, 1.69, 30.94], [5.78, 1.68, 30.14], [0.83, 3.36, 29.27], [2.56, 5.02, 46.64], [4.17, 3.35, 45.96], [2.56, 3.36, 45.02], [4.17, 5.02, 44.12], [2.56, 3.36, 43.24], [4.17, 3.36, 42.35], [2.56, 5.02, 41.48], [4.17, 3.36, 40.58], [2.56, 3.36, 39.61], [4.17, 5.02, 38.9], [2.56, 3.36, 37.06], [4.17, 5.02, 36.34], [2.56, 5.02, 35.38], [4.17, 3.36, 34.47], [2.56, 5.02, 33.61], [4.16, 5.02, 32.72], [2.58, 0.03, 31.81], [4.15, 5.03, 30.91], [2.57, 5.02, 29.95], [4.36, 0.02, 29.16], [2.56, 1.69, 46.64], [4.17, 0.02, 45.96], [2.56, 0.02, 45.02], [4.17, 1.69, 44.12], [2.56, 0.02, 43.24], [4.17, 0.02, 42.35], [2.56, 1.69, 41.48], [4.17, 0.03, 40.58], [2.56, 0.03, 39.61], [4.17, 1.69, 38.9], [2.56, 0.03, 37.06], [4.17, 1.69, 36.34], [2.56, 1.69, 35.38], [4.17, 0.03, 34.47], [2.56, 1.69, 33.61], [4.16, 1.69, 32.72], [2.57, 3.36, 31.81], [4.15, 1.68, 30.91], [2.57, 1.69, 29.95], [4.32, 3.36, 29.19]], "relaxed_positions_A": [[4.82, 1.67, 7.12], [4.81, 5.01, 7.12], [0.31, 0.0, 7.48], [2.9, 3.34, 7.48], [5.89, 0.0, 8.74], [3.75, 3.33, 8.74], [1.61, 5.01, 9.08], [1.6, 1.67, 9.08], [4.82, 5.0, 10.49], [4.81, 1.67, 10.49], [0.44, 3.33, 10.9], [2.77, 6.66, 10.9], [5.98, 3.33, 12.12], [3.66, 0.0, 12.12], [1.61, 1.67, 12.61], [1.61, 5.0, 12.61], [4.82, 1.67, 13.87], [4.82, 5.0, 13.87], [0.44, 0.0, 14.35], [2.77, 3.33, 14.35], [5.98, 0.0, 15.58], [3.66, 3.33, 15.58], [1.61, 5.0, 16.07], [1.61, 1.67, 16.07], [4.82, 5.0, 17.32], [4.82, 1.67, 17.32], [0.44, 3.33, 17.81], [2.77, 0.0, 17.81], [5.98, 3.33, 19.04], [3.66, 0.0, 19.04], [1.61, 1.67, 19.52], [1.61, 5.0, 19.52], [4.82, 1.67, 20.78], [4.82, 5.0, 20.78], [0.44, 0.0, 21.26], [2.77, 3.33, 21.26], [5.94, -0.0, 22.44], [3.62, 3.33, 22.46], [1.52, 4.98, 23.0], [1.52, 1.68, 23.0], [4.64, 5.03, 24.2], [4.64, 1.64, 24.21], [0.15, 3.34, 24.58], [2.63, 0.01, 24.84], [6.58, 3.35, 28.18], [6.54, 0.02, 28.13], [1.15, 1.68, 26.22], [1.11, 5.03, 26.21], [6.53, 5.02, 47.01], [1.71, 3.35, 46.33], [6.53, 3.35, 45.38], [1.71, 5.02, 44.48], [6.53, 3.35, 43.6], [1.71, 3.35, 42.71], [6.53, 5.02, 41.84], [1.71, 3.36, 40.94], [6.53, 3.36, 39.97], [1.71, 5.02, 39.26], [6.53, 3.36, 37.42], [1.71, 5.02, 36.71], [6.53, 5.02, 35.74], [1.71, 3.36, 34.84], [6.53, 5.02, 33.96], [1.72, 5.02, 33.07], [6.53, 0.02, 32.2], [1.73, 5.03, 31.25], [6.53, 5.03, 30.48], [1.56, 0.02, 29.58], [6.53, 1.69, 47.01], [1.71, 0.02, 46.33], [6.53, 0.02, 45.38], [1.71, 1.69, 44.48], [6.53, 0.02, 43.6], [1.71, 0.02, 42.71], [6.53, 1.69, 41.84], [1.71, 0.02, 40.94], [6.53, 0.02, 39.97], [1.71, 1.69, 39.26], [6.53, 0.02, 37.42], [1.71, 1.69, 36.71], [6.53, 1.69, 35.74], [1.71, 0.02, 34.84], [6.53, 1.69, 33.96], [1.72, 1.69, 33.07], [6.53, 3.36, 32.19], [1.73, 1.68, 31.25], [6.53, 1.68, 30.48], [1.58, 3.36, 29.59], [3.32, 5.02, 47.01], [4.92, 3.35, 46.33], [3.32, 3.35, 45.38], [4.92, 5.02, 44.48], [3.32, 3.35, 43.6], [4.92, 3.35, 42.71], [3.32, 5.02, 41.84], [4.92, 3.36, 40.94], [3.32, 3.36, 39.97], [4.92, 5.02, 39.26], [3.32, 3.36, 37.42], [4.92, 5.02, 36.71], [3.32, 5.02, 35.74], [4.92, 3.36, 34.84], [3.32, 5.02, 33.95], [4.92, 5.02, 33.07], [3.32, 0.02, 32.16], [4.9, 5.02, 31.23], [3.32, 5.02, 30.28], [5.12, 0.02, 29.53], [3.32, 1.69, 47.01], [4.92, 0.02, 46.33], [3.32, 0.02, 45.38], [4.92, 1.69, 44.48], [3.32, 0.02, 43.6], [4.92, 0.02, 42.71], [3.32, 1.69, 41.84], [4.92, 0.02, 40.94], [3.32, 0.02, 39.97], [4.92, 1.69, 39.26], [3.32, 0.02, 37.42], [4.92, 1.69, 36.71], [3.32, 1.69, 35.74], [4.92, 0.02, 34.84], [3.32, 1.69, 33.95], [4.92, 1.69, 33.07], [3.32, 3.35, 32.16], [4.9, 1.69, 31.23], [3.32, 1.69, 30.28], [5.1, 3.35, 29.54]], "largest_force_eV_per_A": 0.041}, "notes_on_the_results": {"warnings": ["The joined cell has rearranged, moving an atom of O in KO by 3.6 Å, and another search could end elsewhere.", "The crystals have begun to react or mix, and the values include that. These atoms have lost at least half of their shortest bonds to their own crystal, and are bonded to the other: 2 O of KO (from O to Nb)."]}, "run_times": ["structure search with the learned potential PET-MAD and D3 (128 atoms): 295 s on 16 vCPUs (AMD EPYC).", "r²SCAN+rVV10 potentials and edges of a bulk crystal in our DFT code (8 atoms): 4 s on 16 vCPUs (AMD EPYC).", "HSE06 band edges of a bulk crystal in our DFT code (8 atoms): 7 s on 16 vCPUs (AMD EPYC).", "r²SCAN+rVV10 relaxation of a slab in our DFT code, 4 runs (48 to 128 atoms): 49 to 3,656 s each on 16 vCPUs (AMD EPYC, Intel Xeon).", "r²SCAN+rVV10 single point of a slab in our DFT code, 3 runs (48 to 128 atoms): 73 to 1,185 s each on 16 vCPUs (Intel Xeon)."]}